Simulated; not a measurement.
{"material": "P6₃/mmc MoTe₂(0001) on P-3m1 Li₂CeN₂(0001)", "family": "junctions of semiconductors and insulators", "design": {"substrate": "Li2CeN2", "film": "MoTe2", "fit": 1}, "method": "One abrupt interface between two stoichiometric slabs in vacuum, at 0 K, with the film strained to the substrate. Indices are on the axes of each space group's standard setting. Each crystal was relaxed beforehand in r²SCAN+rVV10 in VASP. The learned potential PET-MAD ranked its faces and endings, and with D3 chose the arrangement, and but for magnetic metals and some other magnets set the film's thinning and inner displacements and each slab's far face, which DFT holds as they are. r²SCAN+rVV10 in our DFT code (PAW, 480 eV, dipole correction) relaxed up to 6 Å on each side of the interface, and the same atoms of each slab alone, for up to three pairs of endings. The values are those of the pair with the highest work of separation less the cost of its two cuts, which is the potential's less what the bare slabs gain in DFT. Band edges are those of the unstrained bulk crystals in HSE06, plus any spin–orbit shift from r²SCAN in VASP, lined up by the atoms' potentials in each slab's middle, and followed to the interface along any field there.", "check_against_measurements": {"summary": "The valence offsets were compared with published measurements on 103 pairs, whatever face was measured, and the conduction offsets on 40, many of them derived from measured gaps. They were 0.91 and 0.93 eV off (root mean square). Half of the valence offsets were within 0.38 eV, but 19 missed by over 1 eV, and the worst by 3.9 eV. Sorted afterwards, those with a face that is said to be made neutral by a partly filled plane, or with a warning of a field, did no better than predicting no change, and those with a gap of over 6 eV were about 1.2 eV off. The work and the dipole are unchecked. About a fifth of the library was added after this comparison: most of its magnets, ordered alloys and semimetals, every crystal of over 24 atoms, and those with Pr, Nd or a noble gas.", "properties": {"valence offset": {"bar": "missed, with a mean error in a change of 0.92 eV, against a bar of 0.35 and 1.76 for predicting no change", "least_change_taken_as_resolved": "0.95 eV"}, "conduction offset": {"bar": "missed, with a mean error in a change of 0.70 eV, against a bar of 0.35 and 1.42 for predicting no change", "least_change_taken_as_resolved": "0.95 eV"}}}, "warnings": ["Nothing tests how far the two crystals would react in time, or whether this interface could be grown. Other faces, endings or oxygen contents can give very different values."], "substrate": {"formula": "Li2CeN2", "space_group": "P-3m1", "lattice_lengths_A": [3.569, 3.569, 5.428], "face": "(0001)", "cells_in_the_ending": 1, "outer_planes_before_relaxing": "Li, N at 0.9 Å, Ce at 2.1 Å", "on_the_relaxed_bare_face": "each element's outermost atom lies at a depth of 0.0 Å for Li, 0.9 Å for N and 2.1 Å for Ce", "hse06_gap_eV": 2.68, "r2scan_rvv10_gap_without_spin_orbit_coupling_eV": 1.44, "spin_orbit_coupling_included": true, "bare_ionisation_energy_eV": 3.29, "bare_electron_affinity_eV": 0.61}, "film": {"formula": "MoTe2", "space_group": "P6_3/mmc", "lattice_lengths_A": [3.546, 3.546, 14.239], "face": "(0001)", "cells_in_the_ending": 1, "outer_planes_before_relaxing": "Te, Mo at 1.8 Å", "on_the_relaxed_bare_face": "each element's outermost atom lies at a depth of 0.0 Å for Te and 1.8 Å for Mo", "note": "The lattice lengths are the unstrained crystal's, and the bare levels the strained film's.", "hse06_gap_eV": 1.21, "r2scan_rvv10_gap_without_spin_orbit_coupling_eV": 0.9, "spin_orbit_coupling_included": true, "bare_ionisation_energy_eV": 5.15, "bare_electron_affinity_eV": 3.95}, "fit": "1 cell of MoTe₂(0001) on 1 of Li₂CeN₂(0001), with [2-1-10] along [11-20], in 11.0 Å² and 37 atoms; the film is strained by +0.7% and +0.7% in the plane and −0.4% along its normal", "values": {"valence_offset_eV": -0.44, "conduction_offset_eV": -1.91, "work_of_separation_J_per_m2": 0.45, "shortest_distance_across_A": 3.2, "interface_dipole_eV": 1.43, "alignment": "staggered (type II), with the lower conduction edge in MoTe₂ and the higher valence edge in Li₂CeN₂"}, "standard_errors": {}, "definitions": {"valence_offset_eV": "The film's valence edge less the substrate's.", "conduction_offset_eV": "The film's conduction edge less the substrate's.", "work_of_separation_J_per_m2": "The energy to part the interface into two relaxed slabs, with the film still strained.", "shortest_distance_across_A": "The shortest distance between an atom of the substrate and one of the film.", "interface_dipole_eV": "How far joining raises the film's levels against the substrate's, from where a common vacuum level puts them."}, "search": ["the learned potential PET-MAD, with D3's dispersion, relaxed 32 placings, and has a work of separation of 0.93 J/m² for this one", "Li₂CeN₂ ends, before relaxing and in one cell of its face, in Li, N at 0.9 Å, Ce at 2.1 Å", "MoTe₂ ends, before relaxing and in one cell of its face, in Te, Mo at 1.8 Å"], "other_endings": [], "bonding": "shortest distance across 3.20 Å (Te–Li, the film's atom first); contacts within 1.17 times their covalent radii and 0.7 Å of both atoms' shortest: none", "structure": {"cell_A": [[3.569, 0.0, 0.0], [-1.785, 3.091, 0.0], [0.0, 0.0, 67.2]], "symbols": "Li N Ce N Li Li N Ce N Li Li N Ce N Li Li N Ce N Li Li N Ce N Li Te Mo Te Te Mo Te Te Mo Te Te Mo Te", "substrate_atoms": 25, "positions_from_the_learned_potential_A": [[1.79, 1.03, 7.15], [0.0, 2.06, 8.01], [0.01, 0.0, 9.26], [1.79, 1.03, 10.48], [-0.0, 2.06, 11.4], [1.78, 1.03, 12.48], [-0.0, 2.06, 13.39], [0.0, 0.0, 14.63], [1.78, 1.03, 15.86], [-0.0, 2.06, 16.77], [1.78, 1.03, 17.91], [-0.0, 2.06, 18.82], [0.0, 0.0, 20.05], [1.78, 1.03, 21.29], [-0.0, 2.06, 22.2], [1.78, 1.03, 23.34], [-0.0, 2.06, 24.25], [0.0, 0.0, 25.48], [1.78, 1.03, 26.72], [-0.0, 2.06, 27.63], [1.78, 1.03, 28.72], [-0.0, 2.06, 29.61], [-0.0, 0.0, 30.85], [1.78, 1.02, 32.01], [-0.0, 2.06, 33.04], [-0.01, 2.05, 60.05], [1.78, 3.08, 58.27], [-0.01, 2.05, 56.49], [1.78, 3.08, 53.09], [-0.0, 2.05, 51.3], [1.78, 3.08, 49.51], [-0.0, 2.05, 45.99], [1.78, 3.08, 44.2], [-0.0, 2.05, 42.42], [1.79, 3.08, 38.93], [-0.0, 2.05, 37.14], [1.78, 3.08, 35.36]], "relaxed_positions_A": [[1.79, 1.03, 7.15], [0.0, 2.06, 8.01], [0.01, 0.0, 9.26], [1.79, 1.03, 10.48], [-0.0, 2.06, 11.4], [1.78, 1.03, 12.48], [0.0, 2.06, 13.39], [0.0, 0.0, 14.63], [1.78, 1.03, 15.86], [0.0, 2.06, 16.77], [1.78, 1.03, 17.91], [0.0, 2.06, 18.82], [0.0, 0.0, 20.05], [1.78, 1.03, 21.29], [0.0, 2.06, 22.2], [1.78, 1.03, 23.34], [0.0, 2.06, 24.25], [0.0, 0.0, 25.48], [1.78, 1.03, 26.72], [0.0, 2.06, 27.63], [1.78, 1.03, 28.75], [-0.0, 2.06, 29.65], [-0.0, -0.0, 30.88], [1.78, 1.03, 32.11], [-0.0, 2.06, 33.03], [-0.0, 2.05, 60.16], [1.78, 3.08, 58.38], [-0.01, 2.05, 56.6], [1.78, 3.08, 53.2], [-0.0, 2.05, 51.41], [1.78, 3.08, 49.62], [-0.0, 2.05, 46.1], [1.78, 3.08, 44.31], [-0.0, 2.05, 42.52], [1.78, 3.08, 39.06], [-0.0, 2.05, 37.27], [1.78, 3.08, 35.49]], "largest_force_eV_per_A": 0.025}, "run_times": ["structure search with the learned potential PET-MAD and D3 (37 atoms): 77 s on 16 vCPUs (Intel Xeon).", "r²SCAN+rVV10 potentials and edges of a bulk crystal in our DFT code (5 atoms): 5 s on 16 vCPUs (Intel Xeon).", "HSE06 band edges of a bulk crystal in our DFT code (5 atoms): 19 s on 16 vCPUs (AMD EPYC).", "r²SCAN+rVV10 potentials and edges of a bulk crystal in our DFT code (6 atoms): 4 s on 16 vCPUs (AMD EPYC).", "HSE06 band edges of a bulk crystal in our DFT code (6 atoms): 31 s on 16 vCPUs (Intel Xeon).", "r²SCAN+rVV10 relaxation of a slab in our DFT code, 2 runs (25 to 37 atoms): 207 to 1,075 s each on 16 vCPUs (Intel Xeon).", "r²SCAN+rVV10 single point of a slab in our DFT code, 2 runs (25 to 37 atoms): 83 to 202 s each on 16 vCPUs (AMD EPYC).", "r²SCAN+rVV10 relaxation of a slab in our DFT code (12 atoms): 16 s on 16 vCPUs (AMD EPYC).", "r²SCAN+rVV10 single point of a slab in our DFT code (12 atoms): 31 s on 16 vCPUs (Intel Xeon)."]}